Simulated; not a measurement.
{"title": "Ordered monolayers of R–PO(OH)₂ (R = octyl) on bare Ru(0001)", "method": "Plane-wave PAW DFT in VASP 6.6.1, at 0 K with no vibrations. rev-vdW-DF2 relaxed the structures, and r²SCAN+rVV10, optB88-vdW and BEEF-vdW are single points on those. The three vdW-DFs use VASP's recommended PAW datasets at 500 eV, and r²SCAN+rVV10 harder ones at 600 eV. The single points have real-space projectors, a dipole correction and on a metal a finer mesh of k-points than the relaxations. Smearing is Gaussian, of 0.15 eV on a metal and otherwise 0.03, and energies are extrapolated to none. At each density, rigid molecules with extended chains were packed from random starts, the learned potential PET-MAD-S with D3 relaxed and varied the best of those, and DFT relaxed the lowest few. The free molecule is the lowest of up to four conformers, with its chain extended.", "known_errors": "This kind of calculation missed our marks against measured monolayers, each of which was compared at its measured density, or else at the one with the lowest energy per molecule. For 33 layers the change of work function was off by 0.5 to 0.6 eV (69 to 87%, by the functional), mostly too negative, which is about as poor as guessing one value. Only 8 of those were measured from a clean face, and there rev-vdW-DF2 was off by 0.4 eV (56%). The tilts of 22 were off by 23° (109%), mostly too large. The thicknesses of 13 were off by 18%, and the densities of 18 by 19%, both mostly too small. The energies are unchecked. A second, harder search of 55 random layers found a packing over 0.1 eV lower for 3 of them, by up to 0.3 eV (16%). It moved their changes of work function, which depend strongly on the packing, by about 0.14 eV (12%) on average, and by up to 1.6 eV. Finer k-points moved 16 layers' energies by at most 0.02 eV (0.3% on average). The layer is a perfect crystal with at most three molecules in its cell, on a flat face. So small a cell can space the heads unevenly, which overstates a layer's crowding. A real layer has disordered chains, domains and pinholes, and may rebuild the face, as thiolates do on Cu, Ag and Au by binding adatoms. The search started from the stated form of the head, with acidic protons free to move, so another form may be lower. No barrier to forming the layer, or to its falling apart, was calculated. The energies leave out the entropy that a gas loses on binding, and any solvent, so they don't by themselves say which density forms. ", "face": {"name": "bare Ru(0001)", "made": "The slab was cut from the bulk crystal, with 4 atomic layers. The lowest 2 are held at the bulk's places. It keeps the lattice constants of r²SCAN+rVV10, and was relaxed again in each layer's own cell."}, "molecule": {"formula": "C₈H₁₉O₃P", "smiles": "OP(=O)(O)CCCCCCCC", "R": "octyl"}, "equation": "R–PO(OH)₂ → RPO₃* + H₂", "notation": "* marks what is on the face, and a negative energy is downhill from the clean face and the gas. A tilt is from the face's normal, and the thickness runs from the clean face's highest atom to each molecule's highest, both other than H, and is averaged over the cell's molecules. The change of work function is that of the vacuum level over the face, against that under the slab.", "layers": [{"molecules_per_nm²": 4.54, "area_per_molecule_Å²": 22.0, "molecules_in_the_cell": 2, "k_points": "5×9", "energy_of_the_equation_per_molecule_eV": {"rev-vdW-DF2": -2.52, "r²SCAN+rVV10": -2.75, "optB88-vdW": -2.86, "BEEF-vdW": -1.79}, "energy_per_area_in_rev-vdW-DF2_eV_per_nm²": -11.4, "change_of_work_function_eV": {"rev-vdW-DF2": -1.22, "r²SCAN+rVV10": -1.08, "optB88-vdW": -1.14, "BEEF-vdW": -0.96}, "work_function_of_the_clean_slab_eV": {"rev-vdW-DF2": 5.34, "r²SCAN+rVV10": 5.16, "optB88-vdW": 5.32, "BEEF-vdW": 5.23}, "tilt_of_each_tail_degrees": [40, 35], "thickness_Å": 11.1, "gauche_bonds_within_the_cell's_tails": 0, "each_molecule's_bonds_to_the_face_Å": ["O–Ru 2.02, O–Ru 2.04, O–Ru 2.04", "O–Ru 2.04, O–Ru 2.04, O–Ru 2.04"], "packings_relaxed_with_the_potential": 80, "DFT's_other_packings_above_it_eV_per_molecule": [0.0, 0.03]}, {"molecules_per_nm²": 3.97, "area_per_molecule_Å²": 25.2, "molecules_in_the_cell": 1, "k_points": "8×9", "energy_of_the_equation_per_molecule_eV": {"rev-vdW-DF2": -2.54, "r²SCAN+rVV10": -2.77, "optB88-vdW": -2.88, "BEEF-vdW": -1.97}, "energy_per_area_in_rev-vdW-DF2_eV_per_nm²": -10.1, "change_of_work_function_eV": {"rev-vdW-DF2": -1.2, "r²SCAN+rVV10": -1.07, "optB88-vdW": -1.12, "BEEF-vdW": -0.94}, "work_function_of_the_clean_slab_eV": {"rev-vdW-DF2": 5.35, "r²SCAN+rVV10": 5.17, "optB88-vdW": 5.32, "BEEF-vdW": 5.23}, "tilt_of_each_tail_degrees": [44], "thickness_Å": 10.4, "gauche_bonds_within_the_cell's_tails": 0, "each_molecule's_bonds_to_the_face_Å": ["O–Ru 2.03, O–Ru 2.04, O–Ru 2.06"], "packings_relaxed_with_the_potential": 76, "DFT's_other_packings_above_it_eV_per_molecule": [0.04, 0.09]}, {"molecules_per_nm²": 3.17, "area_per_molecule_Å²": 31.5, "molecules_in_the_cell": 1, "k_points": "6×9", "energy_of_the_equation_per_molecule_eV": {"rev-vdW-DF2": -2.37, "r²SCAN+rVV10": -2.59, "optB88-vdW": -2.68, "BEEF-vdW": -1.89}, "energy_per_area_in_rev-vdW-DF2_eV_per_nm²": -7.5, "change_of_work_function_eV": {"rev-vdW-DF2": -0.99, "r²SCAN+rVV10": -0.9, "optB88-vdW": -0.92, "BEEF-vdW": -0.76}, "work_function_of_the_clean_slab_eV": {"rev-vdW-DF2": 5.38, "r²SCAN+rVV10": 5.17, "optB88-vdW": 5.32, "BEEF-vdW": 5.23}, "tilt_of_each_tail_degrees": [51], "thickness_Å": 9.5, "gauche_bonds_within_the_cell's_tails": 0, "each_molecule's_bonds_to_the_face_Å": ["O–Ru 2.03, O–Ru 2.05, O–Ru 2.09"], "packings_relaxed_with_the_potential": 75, "DFT's_other_packings_above_it_eV_per_molecule": [0.01, 0.03]}], "between_the_densities": {"molecules_per_nm²_with_the_lowest_energy_per_molecule": {"rev-vdW-DF2": 3.97, "r²SCAN+rVV10": 3.97, "optB88-vdW": 3.97, "BEEF-vdW": 3.97}, "one_density_is_within_0.05_eV_of_the_lowest_in_every_method": true, "energy_of_each_added_molecule_eV": {"from 3.17 to 3.97 per nm²": {"rev-vdW-DF2": -3.2, "r²SCAN+rVV10": -3.5, "optB88-vdW": -3.7, "BEEF-vdW": -2.3}, "from 3.97 to 4.54 per nm²": {"rev-vdW-DF2": -2.4, "r²SCAN+rVV10": -2.6, "optB88-vdW": -2.8, "BEEF-vdW": -0.6}}, "note": "An added molecule's energy is a small difference between two layers, which magnifies their errors several times."}, "structure_of_one_layer": {"molecules_per_nm²": 4.54, "cell_Å": [[-9.44, 2.336, 0.0], [0.0, -4.671, 0.0], [0.0, 0.0, 36.0]], "atoms_Å": ["Ru -6.74 -0.78 1.00 held", "Ru -5.39 -1.56 3.13 held", "Ru -6.74 -0.78 5.27", "Ru -5.40 -1.55 7.33", "Ru -8.09 1.56 1.00 held", "Ru -6.74 0.78 3.13 held", "Ru -8.09 1.55 5.26", "Ru -6.76 0.77 7.32", "Ru -4.05 -0.78 1.00 held", "Ru -2.70 -1.56 3.13 held", "Ru -4.04 -0.78 5.27", "Ru -2.69 -1.56 7.34", "Ru -5.39 -3.11 1.00 held", "Ru -4.05 0.78 3.13 held", "Ru -5.39 -3.12 5.28", "Ru -4.05 0.78 7.35", "Ru -1.35 -0.78 1.00 held", "Ru 0.00 -1.56 3.13 held", "Ru -1.35 -0.78 5.27", "Ru 0.02 -1.57 7.32", "Ru -2.70 -3.11 1.00 held", "Ru -1.35 -3.89 3.13 held", "Ru -2.70 -3.11 5.27", "Ru -1.34 -3.89 7.31", "Ru 0.00 -3.11 1.00 held", "Ru -8.09 -1.56 3.13 held", "Ru 0.00 -3.11 5.26", "Ru -8.09 -1.56 7.30", "O -2.57 -6.16 9.38", "P -1.28 -5.43 9.84", "O 0.01 -6.16 9.36", "O -1.24 -3.96 9.33", "C -1.25 -5.30 11.63", "C -0.05 -4.48 12.13", "C -0.22 -4.06 13.58", "C 0.91 -3.18 14.11", "C 0.66 -2.72 15.55", "C 1.76 -1.82 16.11", "C 1.48 -1.36 17.55", "C 2.58 -0.48 18.12", "H -1.27 -6.31 12.07", "H -2.20 -4.80 11.90", "H 0.87 -5.08 12.01", "H 0.08 -3.59 11.49", "H -1.18 -3.51 13.68", "H -0.33 -4.95 14.23", "H 1.03 -2.29 13.45", "H 1.86 -3.73 14.06", "H -0.30 -2.18 15.60", "H 0.54 -3.60 16.20", "H 2.73 -2.37 16.09", "H 1.90 -0.94 15.46", "H 1.33 -2.25 18.19", "H 0.52 -0.82 17.56", "H 2.33 -0.11 19.13", "H 3.53 -1.04 18.20", "H 2.77 0.39 17.48", "O -5.50 -1.65 9.37", "P -5.46 -3.12 9.86", "O -6.74 -3.85 9.36", "O -4.17 -3.83 9.39", "C -5.52 -3.10 11.66", "C -4.34 -2.36 12.32", "C -4.57 -2.12 13.81", "C -3.45 -1.33 14.48", "C -3.72 -1.01 15.95", "C -2.61 -0.18 16.61", "C -2.91 0.21 18.06", "C -1.80 1.04 18.69", "H -5.59 -4.15 12.01", "H -6.47 -2.60 11.92", "H -3.41 -2.93 12.15", "H -4.19 -1.40 11.80", "H -5.52 -1.57 13.94", "H -4.71 -3.09 14.33", "H -3.29 -0.38 13.93", "H -2.49 -1.89 14.40", "H -4.68 -0.46 16.03", "H -3.86 -1.95 16.52", "H -1.66 -0.74 16.57", "H -2.45 0.74 16.01", "H -3.09 -0.70 18.65", "H -3.86 0.78 18.09", "H -2.06 1.36 19.71", "H -0.86 0.47 18.76", "H -1.60 1.95 18.10"]}, "run_times": ["rev-vdW-DF2 relaxation of a molecule in VASP, with the learned potential PET-MAD-S choosing the steps, 4 runs (31 atoms): 406 to 775 s each on 32 vCPUs (AMD EPYC).", "single points of a molecule in VASP, in rev-vdW-DF2, optB88-vdW, BEEF-vdW (31 atoms): 419 s on 32 vCPUs (AMD EPYC).", "single points of a molecule in VASP, in r²SCAN+rVV10 (31 atoms): 472 s on 32 vCPUs (AMD EPYC).", "rev-vdW-DF2 relaxation of a molecule in VASP, with the learned potential PET-MAD-S choosing the steps (2 atoms): 160 s on 8 vCPUs (AMD EPYC).", "single points of a molecule in VASP, in rev-vdW-DF2, optB88-vdW, BEEF-vdW (2 atoms): 206 s on 8 vCPUs (AMD EPYC).", "single points of a molecule in VASP, in r²SCAN+rVV10 (2 atoms): 183 s on 8 vCPUs (AMD EPYC).", "search over packings with the learned potential PET-MAD-S and D3 (86 atoms): 359 s on 32 vCPUs (Intel Xeon).", "rev-vdW-DF2 relaxation in VASP, with the learned potential PET-MAD-S choosing the steps, 3 runs (86 atoms): 2,018 to 3,630 s each on 32 vCPUs (AMD EPYC, Intel Xeon).", "rev-vdW-DF2 relaxation in VASP, with the learned potential PET-MAD-S choosing the steps, 13 runs (16 to 49 atoms): 841 to 2,704 s each on 16 vCPUs (AMD EPYC, Intel Xeon).", "single points in VASP, in rev-vdW-DF2, optB88-vdW, BEEF-vdW (86 atoms): 4,404 s on 32 vCPUs (AMD EPYC).", "single points in VASP, in r²SCAN+rVV10, 6 runs (16 to 86 atoms): 2,332 to 6,976 s each on 32 vCPUs (AMD EPYC, Intel Xeon).", "single points in VASP, in rev-vdW-DF2, with spin (86 atoms): 1,473 s on 32 vCPUs (AMD EPYC).", "single points in VASP, in rev-vdW-DF2, optB88-vdW, BEEF-vdW, 7 runs (16 to 49 atoms): 2,338 to 4,227 s each on 16 vCPUs (AMD EPYC).", "search over packings with the learned potential PET-MAD-S and D3, 2 runs (45 to 49 atoms): 229 to 322 s each on 16 vCPUs (AMD EPYC, Intel Xeon).", "single points in VASP, in rev-vdW-DF2, with spin, 2 runs (45 to 49 atoms): 917 to 1,432 s each on 16 vCPUs (AMD EPYC)."]}